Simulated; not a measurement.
{"reaction": "Mo(CH2CHCH2)4 + HI → Mo(CH2CHCH2)3I + CH3CHCH2", "what": "Protolysis in the gas: the I of HI takes the place of CH2CHCH2 on Mo, and that leaves with its H.", "abbreviations": {"CH2CHCH2": "allyl"}, "about": "One reaction of two uncharged molecules in the gas. The first is a precursor for atomic layer or chemical vapour deposition, a fragment of one or the product of its earlier exchanges, and the other a co-reactant, etchant, by-product or radical that it may meet. Such reactions run where doses overlap, and are only analogues of those on a surface. The reaction was listed by rule, so the same pair may react faster in another way, and its molecules may never have been made. Each is taken as a monomer, though some, such as BH3 and many of Al's, dimerise. Formulas show which atoms are joined, and no multiple bonds.", "method": {"program": "PySCF 2.15.1, in Gaussian basis sets with density fitting. Elements beyond Kr have scalar-relativistic core potentials, and lighter ones no relativity.", "search": "The learned potential OrbMol-v2 searched each molecule's shapes, conformers and spins. It sought the path from random guesses with the bonds half made, and by drawing the free molecules together, and followed each saddle down on both sides. Isomers of one complex are taken to interconvert freely.", "structures": "The lowest few forms of each molecule and the lowest path's saddles were relaxed in ωB97X-D3(BJ), in def2-TZVP with def2-SVP on C and H. So were that path's intermediates, and the reactants' complex and the deepest one where the potential binds them by over 34 kJ/mol, in one whole spin. That functional also gave the harmonic vibrations (by finite differences), the dipoles, the Mayer bond orders and the Hirshfeld charges, whose free atoms are spherical, spin-restricted Hartree–Fock ones.", "energies": "Single points on those structures in def2-TZVPD, with no counterpoise correction. ωB97M-V is the main method, and each molecule has the spin that is lowest in it. Open shells are unrestricted, and so is a singlet saddle, pair's complex or molecule with a partly filled d shell, where ωB97X-D3(BJ) finds that lower. Those states were tested for stability only in that functional, from which the others start. The d⁰ molecules of Cr, Ru and Os were tested too, unless a doubt says otherwise, but are taken as open shells only where all four functionals prefer that by 8 kJ/mol or more, since exact exchange favours it. Other singlet molecules are restricted and untested. r²SCAN has no exact exchange, and usually puts barriers too low. Spin–orbit coupling is left out, but for the levels of free O, OH and halogen atoms, which are from separate first-order PBE0 runs in our DFT code.", "thermal_terms": "Ideal gases at 1 bar, of rigid rotors with unscaled harmonic vibrations, each in one conformer. The entropy of modes under about 100 cm⁻¹ is damped by Grimme's formula. All the methods share these terms.", "rates": "Transition-state theory from the free reactants over each saddle, with Eckart's tunnelling. That is in series with their meeting, as hard spheres 5 Å across, and with the products' parting, by detailed balance with such a meeting (or for a single product, with its falling apart at kT/h). They're forward rates, in the limit of high pressure, with any complex in a steady state. An error of 10 kJ/mol changes one eightfold at 300 °C. The shared entropies' error can be tenfold too, and isn't in the spread."}, "known_errors": ["Against measurements on small molecules, ωB97M-V missed three of our five marks. Its reaction enthalpies are off by 7 kJ/mol on average (8%) in 27 cases with no transition metal, which passed, and by 20 (24%) in 14 with one, which missed. Its 16 rates of abstraction are off threefold on average, which passed. Its 12 other rates are off twentyfold, and their changes between like cases by 106%, which missed. The worst are its only two of transition metals: Ti(NMe2)4 with NH3 is ten million times too slow, for no known reason, and Fe(CO)4 with H2, which changes spin, 20,000 times too fast. Its 20 activation energies are off by 7 kJ/mol (42%), which missed. In that order CCSD(T), which lacks that Ti case, is off by 6%, 16%, elevenfold, eightfold and 21%. Four more cases have no calculated rate. Nearly all the rates are of silanes and germanes, and none is of Mo, W, Ru, Rh or Ir, nor of an exchange between centres, a silylation, an addition to an oxo or a transfer of O.", "In 47 random cases with a rate, most of them small, a separate search from other random starts gave one over ten times higher in 1 (2%), by 300,000 times, and over ten times lower in 2.", "DFT refines only the potential's lowest saddle for a stage, unless that fails. "], "molecules": {"Mo(CH2CHCH2)4": {"spin": "singlet", "reacting_bonds": ["Mo–C 2.29 Å, order 0.52; summed over that group's 3 donor atoms, 1.93"], "charges_e": ["Mo +0.48"], "dipole_D": 0.01, "symmetry_number": 4}, "HI": {"spin": "singlet", "reacting_bonds": ["H–I 1.61 Å, order 0.99"], "dipole_D": 0.51, "symmetry_number": 1}, "Mo(CH2CHCH2)3I": {"spin": "singlet", "reacting_bonds": ["Mo–I 2.72 Å, order 1.07"], "charges_e": ["Mo +0.51"], "dipole_D": 4.5, "symmetry_number": 1}, "CH3CHCH2": {"spin": "singlet", "reacting_bonds": ["H–C 1.10 Å, order 0.96"], "dipole_D": 0.39, "symmetry_number": 1}}, "reaction_enthalpy_at_298_K_kJ_mol": {"ωB97M-V": -76.1, "PW6B95-D3(BJ)": -73.7, "PBE0-D3(BJ)": -80.5, "r²SCAN-D4": -76.5, "range": "6.8 kJ/mol, 9% of their mean size", "signs": "agree"}, "of_which_zero_point_kJ_mol": 2.9, "reaction_entropy_at_298_K_J_mol_K": 75.8, "ωB97M-V_reaction_free_energy_at_1_bar_kJ_mol": {"100 °C": -103.9, "200 °C": -110.7, "300 °C": -117.2, "400 °C": -123.4}, "paths": [{"whole_spin": "singlet", "tries": 248, "path": "The lowest found. A lower one may exist.", "stages": [{"imaginary_mode_cm-1": "839i", "enthalpy_over_the_free_reactants_at_298_K_kJ_mol": {"ωB97M-V": 64.8, "PW6B95-D3(BJ)": 48.6, "PBE0-D3(BJ)": 34.0, "r²SCAN-D4": 25.5, "range": "39.3 kJ/mol, 91% of their mean size", "signs": "agree"}, "of_which_zero_point_kJ_mol": 1.4, "entropy_at_298_K_J_mol_K": -128.1, "parting": ["Mo–C 2.31 Å, order 0.55; summed over that group's 3 donor atoms, 1.50", "H–I 1.96 Å, order 0.53"], "forming": ["Mo–I 5.35 Å, order 0.09", "H–C 1.33 Å, order 0.46"], "charge_on_the_first_reactants_atoms_e": 0.41, "structure_Å": "Mo 0.00 0.00 0.00; C -0.55 -0.44 -2.16; H -0.21 0.35 -2.83; H -0.31 -1.44 -2.52; C -1.75 -0.31 -1.42; H -2.35 -1.20 -1.21; C -2.08 0.85 -0.71; H -1.85 1.85 -1.08; H -2.93 0.79 -0.03; C 1.24 0.21 2.19; H 2.32 0.26 2.03; H 0.81 -0.79 2.16; C 0.45 1.35 1.82; H 0.98 2.28 1.63; C -0.93 1.36 1.74; H -1.54 0.67 2.32; H -1.41 2.30 1.46; C 2.09 0.02 -1.04; H 2.93 -0.46 -0.53; H 1.91 -0.32 -2.06; C 1.76 1.32 -0.63; H 2.32 1.73 0.21; C 0.58 1.98 -1.04; H 0.26 1.95 -2.08; H 0.33 2.91 -0.53; C 0.82 -2.17 0.04; H 1.21 -2.62 -0.88; H 1.52 -2.18 0.87; C -0.57 -2.22 0.24; H -1.17 -2.61 -0.58; C -1.21 -1.51 1.28; H -0.83 -1.52 2.30; H -2.30 -1.44 1.23; I 0.37 -0.09 5.33; H 1.01 0.15 3.50"}, {"imaginary_mode_cm-1": "68i", "enthalpy_over_the_free_reactants_at_298_K_kJ_mol": {"ωB97M-V": 27.4, "PW6B95-D3(BJ)": 32.9, "PBE0-D3(BJ)": 21.2, "r²SCAN-D4": 22.9, "range": "11.7 kJ/mol, 45% of their mean size", "signs": "agree"}, "of_which_zero_point_kJ_mol": 11.4, "entropy_at_298_K_J_mol_K": -120.2, "parting": ["Mo–C 2.60 Å, order 0.42; summed over that group's 3 donor atoms, 0.86", "H–I 3.84 Å, order 0.00"], "forming": ["Mo–I 4.52 Å, order 0.06", "H–C 1.10 Å, order 0.93"], "other_bonds_between_the_two": ["H–I 2.63 Å, order 0.14", "H–I 2.69 Å, order 0.13"], "charge_on_the_first_reactants_atoms_e": 0.58, "structure_Å": "Mo 0.00 0.00 0.00; C -1.68 -0.54 -2.72; H -1.58 0.41 -3.27; H -0.71 -1.09 -2.75; C -2.21 -0.34 -1.34; H -2.64 -1.22 -0.86; C -2.37 0.86 -0.71; H -2.15 1.80 -1.21; H -2.94 0.91 0.22; C 1.13 0.20 1.93; H 2.21 0.14 1.85; H 0.71 -0.44 2.71; C 0.53 1.45 1.64; H 1.14 2.28 1.30; C -0.86 1.56 1.51; H -1.53 1.00 2.16; H -1.25 2.50 1.12; C 2.00 -0.14 -1.00; H 2.90 -0.54 -0.54; H 1.63 -0.76 -1.85; C 1.71 1.22 -0.93; H 2.31 1.87 -0.28; C 0.46 1.66 -1.44; H 0.14 1.25 -2.41; H 0.14 2.68 -1.24; C 0.86 -2.15 0.38; H 1.34 -2.63 -0.48; H 1.43 -2.11 1.31; C -0.54 -2.14 0.39; H -1.03 -2.57 -0.50; C -1.25 -1.37 1.33; H -0.92 -1.33 2.37; H -2.34 -1.29 1.23; I 1.04 -3.00 -3.22; H -2.36 -1.20 -3.27"}], "lowest_complexes_found": [{"what": "the products' complex", "enthalpy_over_the_free_reactants_at_298_K_kJ_mol": {"ωB97M-V": -93.7, "PW6B95-D3(BJ)": -92.0, "PBE0-D3(BJ)": -98.4, "r²SCAN-D4": -90.9, "range": "7.5 kJ/mol, 8% of their mean size", "signs": "agree"}, "entropy_at_298_K_J_mol_K": -78.0, "parting": ["Mo–C 4.26 Å, order 0.00", "H–I 3.27 Å, order 0.00"], "forming": ["Mo–I 2.73 Å, order 1.04", "H–C 1.10 Å, order 0.95"], "charge_on_the_first_reactants_atoms_e": 0.21}, {"what": "an intermediate that of the reacting bonds has only the old Mo–C and the new H–C", "enthalpy_over_the_free_reactants_at_298_K_kJ_mol": {"ωB97M-V": 21.0, "PW6B95-D3(BJ)": 20.7, "PBE0-D3(BJ)": 14.0, "r²SCAN-D4": 19.5, "range": "7.0 kJ/mol, 37% of their mean size", "signs": "agree"}, "entropy_at_298_K_J_mol_K": -125.9, "parting": ["Mo–C 2.32 Å, order 0.57; summed over that group's 3 donor atoms, 1.29", "H–I 2.84 Å, order 0.13"], "forming": ["Mo–I 4.66 Å, order 0.04", "H–C 1.14 Å, order 0.76"], "other_bonds_between_the_two": ["Mo–H 2.11 Å, order 0.18"], "charge_on_the_first_reactants_atoms_e": 0.62}]}], "rates": {"°C": [100, 200, 300, 400], "log10_rate_constant_cm3_per_molecule_and_s": {"ωB97M-V": [-22.1, -20.1, -18.9, -17.9], "PW6B95-D3(BJ)": [-19.8, -18.4, -17.4, -16.7], "PBE0-D3(BJ)": [-17.8, -16.8, -16.1, -15.6], "r²SCAN-D4": [-16.7, -15.9, -15.4, -15.0], "range": [5.4, 4.2, 3.5, 2.9]}, "ωB97M-V_log10_chance_per_collision": [-12.4, -10.6, -9.3, -8.5], "ωB97M-V_limited_at_300_°C_by": "a saddle", "ωB97M-V_tunnelling_factor_at_the_highest_saddle": [1.6, 1.3, 1.2, 1.2]}, "run_times": ["search over shapes, conformers and spins, with the learned potential OrbMol-v2, 2 runs (26 to 33 atoms): 248 to 331 s each on 16 vCPUs (AMD EPYC).", "ωB97X-D3(BJ) relaxations and vibrations, and single points in four functionals, in PySCF, 2 runs (26 to 33 atoms): 3,839 to 7,082 s each on 16 vCPUs (AMD EPYC).", "search over shapes, conformers and spins, with the learned potential OrbMol-v2, 2 runs (2 to 9 atoms): 7 to 29 s each on 4 vCPUs (AMD EPYC, Intel Xeon).", "ωB97X-D3(BJ) relaxations and vibrations, and single points in four functionals, in PySCF, 2 runs (2 to 9 atoms): 11 to 117 s each on 4 vCPUs (AMD EPYC).", "search for a reaction's path, with the learned potential OrbMol-v2, 2 runs (35 atoms): 1,403 to 2,319 s each on 16 vCPUs (AMD EPYC, Intel Xeon).", "ωB97X-D3(BJ) saddle search and vibrations, and single points in four functionals, in PySCF, 2 runs (35 atoms): 4,458 to 9,481 s each on 16 vCPUs (AMD EPYC).", "ωB97X-D3(BJ) relaxation of a complex, its vibrations, and single points in four functionals, in PySCF, 2 runs (35 atoms): 6,445 to 7,310 s each on 16 vCPUs (AMD EPYC)."]}